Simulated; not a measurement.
{"property": "ideal shear strength", "host": "RuO2", "host_structure": "rutile-type", "load": "shear on (0 1 0) along [0 0 1]", "series": ["Ideal strengths of rutile-type RuO2", "The ideal strength of rutile-type crystals in shear on (0 1 0) along [0 0 1]"], "definition": "The crystal's (0 1 0) planes, whose normal is z, are sheared evenly towards [0 0 1], which is x, with its atoms and the other five stresses relaxed. The ideal strength is the first peak of the true stress against the engineering strain, along a path that keeps the cell's periodicity and the symmetry that the load leaves. It is an upper bound for a crystal with no defects, and real ones usually fail far below it.", "method": "r²SCAN, PBEsol and RPBE each relaxed the crystal and followed its own path, in VASP 6.6.1 (a patched build), in a cell of 6 atoms with 1,458 k-points and Methfessel–Paxton smearing of 0.2 eV. All values are from plane waves to 600 eV and the PAW datasets Ru_sv_GW and O_GW_new. Stresses were corrected for the basis's Pulay stress. An optimiser of ours relaxed whatever the load's symmetry leaves free, until what was left should change the stress by about 1% or 0.02 GPa, though a point, even the peak, can be some 6% high where the crystal is about to give way. The highest point was then nudged, within that symmetry, and relaxed again more tightly. A fall of under 2% or 0.12 GPa isn't counted as a peak. The peak is the highest calculated point, so its strain can be off by half a step, and its stress can be about 2% low. The runs had no spin. r²SCAN's path was tested near its highest stress, and further back if it was unstable there. The test took the phonons by finite displacements (Phonopy), at the 4 wavevectors of a supercell of 24 atoms with 168 k-points, and long waves in every direction from the elastic constants under that stress. It misses instabilities at other wavevectors, and any that has healed by that strain. Wavevectors are in the conventional cell's reciprocal vectors. There is no spin–orbit coupling, zero-point motion or temperature.", "known_errors": "On the cases calculated so far, the main method missed its check against published measurements, most of them taken from abstracts or at second hand: a crystal's lowest limit in shear differed from the stress at an indenter's first pop-in by 38% (1.9 GPa) at the median of 22 crystals, and was the higher in 12, and the order was right in 83% of the pairs whose measurements differ by over 30%. In a sample of cases, a finer k-mesh with less smearing moved most peaks by under 1%, but several metals' by up to 7%. Where a curve pauses, the mesh can also decide whether that pause counts as the first peak, and so change the value severalfold. Single points in a second code, our DFT code, on the same structures gave most peak stresses within 2%, and all over 1 GPa within 6%. A metal's first slope is less certain than its peak. ", "doubts": ["Some of these results are doubtful; see the notes after them."], "peak_stress_GPa": {"r2SCAN": 28.7, "PBEsol": 28.0, "RPBE": 23.3}, "agreement": "The methods span 5.4 GPa, or 20% of their mean size.", "strain_at_the_peak_percent": {"r2SCAN": 27.1, "PBEsol": 26.1, "RPBE": 24.5}, "how_the_path_ends": {"r2SCAN": "The stress falls steeply or the crystal gives way between the peak and a strain of 27.6%.", "PBEsol": "The stress falls steeply or the crystal gives way between the peak and a strain of 26.7%.", "RPBE": "The stress falls steeply or the crystal gives way between the peak and a strain of 24.9%. It then rises again, to at least 25.2 GPa at a strain of 31.5%."}, "earlier_instability": "In r²SCAN the path becomes unstable at about 25.5% strain and 27.9 GPa, which is 97% of its highest stress, by a soft phonon at q = (0.5, 0.5, 0.5). Beyond that the crystal would leave this path. It may fail there, or turn into a less symmetric form that carries more, which wasn't followed.", "peak_stress_over_modulus_under_this_load_r2SCAN": 0.234, "unstrained_crystal": {"space_group": "P4_2/mnm (136)", "conventional_cell_to_which_the_indices_refer": {"r2SCAN": {"a_ang": 4.479, "c_ang": 3.108}, "PBEsol": {"a_ang": 4.466, "c_ang": 3.093}, "RPBE": {"a_ang": 4.561, "c_ang": 3.134}}, "modulus_under_this_load_from_the_elastic_constants_r2SCAN_GPa": 123, "the_same_from_a_parabola_through_the_path's_first_three_points_r2SCAN_GPa": 123, "structure_r2SCAN": {"cell_ang": [[0.0, 4.479, 0.0], [0.0, 0.0, 4.479], [3.108, 0.0, 0.0]], "atoms_ang": ["Ru 0.000 0.000 0.000", "Ru 1.554 2.240 2.240", "O 0.000 1.368 1.368", "O 0.000 3.112 3.112", "O 1.554 0.872 3.607", "O 1.554 3.607 0.872"]}}, "path_r2SCAN": {"columns": ["strain_percent", "stress_GPa", "energy_meV_per_atom", "volume_change_percent", "strain_along_z_percent", "the_Ru–O_bond_that_stretches_most_ang"], "rows": ["0.0 | 0.0 | 0.0 | 0.0 | 0.0 | 1.984", "1.4 | 1.72 | 0.8 | 0.0 | 0.0 | 1.988", "3.5 | 4.31 | 4.9 | 0.0 | 0.1 | 1.994", "7.0 | 8.58 | 19.5 | 0.0 | 0.4 | 2.004", "10.5 | 12.8 | 43.8 | 0.0 | 0.8 | 2.015", "14.0 | 16.8 | 77.4 | 0.0 | 1.4 | 2.026", "17.5 | 20.7 | 120.1 | 0.1 | 2.1 | 2.04", "21.0 | 24.2 | 171.2 | 0.3 | 3.0 | 2.055", "24.5 | 27.2 | 230.0 | 0.6 | 3.9 | 2.073", "26.2 | 28.4 | 262.4 | 0.9 | 4.5 | 2.083", "27.1 | 28.7 | 281.4 | 1.1 | 4.8 | 2.09", "27.6 | 25.5 | 312.2 | -2.0 | 5.7 | 2.099"]}, "tests_of_stability_r2SCAN": {"columns": ["strain_percent", "lowest_phonon", "stiffness_of_the_softest_long_wave_GPa"], "rows": ["17.5 | 1.76 THz at q = (0.5, 0.5, 0) | 32.8", "24.5 | 1.84 THz at q = (0.5, 0.5, 0) | 32.7", "26.2 | 2.31i THz at q = (0.5, 0.5, 0.5) | 24.8"]}, "path_PBEsol_strain_percent_and_stress_GPa": "0.0 0.0; 1.4 1.61; 3.5 4.05; 7.0 8.08; 10.5 12.1; 14.0 16.0; 17.5 19.9; 21.0 23.5; 24.5 26.7; 25.5 27.6; 26.1 28.0; 26.7 24.8", "path_RPBE_strain_percent_and_stress_GPa": "0.0 0.0; 1.4 1.55; 3.5 3.87; 7.0 7.67; 10.5 11.4; 14.0 14.9; 17.5 18.2; 21.0 21.1; 24.5 23.3; 24.9 21.3", "at_the_highest_stress_r2SCAN": {"space_group": "P2_1/c (14)", "stresses_xx_yy_zz_yz_xz_xy_GPa_tension_positive": [-0.03, -0.02, -0.02, 0.0, 28.7, 0.0], "bonds_in_the_cell_with_their_lengths_unstrained_and_here_ang": ["4 Ru–O: 1.98 to 2.09", "4 Ru–O: 1.93 to 2.00", "4 Ru–O: 1.98 to 1.89"], "structure": {"cell_ang": [[0.0, 4.459, 0.0], [1.215, 0.0, 4.695], [3.011, 0.0, 0.0]], "atoms_ang": ["Ru 0.000 0.000 0.000", "Ru 2.113 2.230 2.348", "O 0.477 1.350 1.390", "O 0.738 3.109 3.305", "O 2.590 0.880 3.737", "O 1.636 3.580 0.958"]}}, "notes_on_the_results": {"doubts": ["At the highest stress, r²SCAN has a state with moments of up to 0.21 μB that is 1.0 meV an atom lower. On the same structure its stress is about 26.7 GPa, against 28.7 without spin.", "That order isn't included."]}, "run_times": ["r²SCAN relaxation of the crystal, in VASP (6 atoms): 337 s on 32 vCPUs (AMD EPYC).", "r²SCAN relaxations along the path, in VASP, 2 runs (6 atoms): 1,070 to 1,914 s each on 32 vCPUs (AMD EPYC, Intel Xeon).", "r²SCAN single point at the peak, and a trial of moments, in VASP (6 atoms): 355 s on 32 vCPUs (AMD EPYC).", "r²SCAN phonons and stiffness of the unstrained crystal, in VASP (24 atoms): 2,859 s on 32 vCPUs (AMD EPYC).", "r²SCAN phonons and stiffness of the strained crystal, in VASP, 3 runs (24 atoms): 5,099 to 7,979 s each on 32 vCPUs (AMD EPYC).", "PBEsol relaxation of the crystal, in VASP (6 atoms): 79 s on 32 vCPUs (AMD EPYC).", "PBEsol relaxations along the path, in VASP (6 atoms): 1,077 s on 32 vCPUs (AMD EPYC).", "RPBE relaxation of the crystal, in VASP (6 atoms): 84 s on 32 vCPUs (AMD EPYC).", "RPBE relaxations along the path, in VASP, 2 runs (6 atoms): 1,074 to 1,401 s each on 32 vCPUs (AMD EPYC)."]}